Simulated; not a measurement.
{"material": "Pm-3m ScAl₃(111) on R-3m MgAl₂Se₄(0001)", "family": "metals on semiconductors and insulators", "design": {"substrate": "MgAl2Se4", "film": "ScAl3", "fit": 1}, "method": "One abrupt interface between two stoichiometric slabs in vacuum, at 0 K, with the film strained to the substrate. Indices are on the axes of each space group's standard setting. Each crystal was relaxed beforehand in r²SCAN+rVV10 in VASP. The learned potential PET-MAD ranked its faces and endings, and with D3 chose the arrangement, and but for magnetic metals and some other magnets set the film's thinning and inner displacements and each slab's far face, which DFT holds as they are. r²SCAN+rVV10 in our DFT code (PAW, 480 eV, dipole correction) relaxed up to 6 Å on each side of the interface, and the same atoms of each slab alone, for up to three pairs of endings. The values are those of the pair with the highest work of separation less the cost of its two cuts, which is the potential's less what the bare slabs gain in DFT. Band edges are those of the unstrained bulk crystals in HSE06, plus any spin–orbit shift from r²SCAN in VASP, lined up by the atoms' potentials in each slab's middle, and followed to the interface along any field there.", "check_against_measurements": {"summary": "The barriers were compared with published measurements on 249 pairs, whatever face was measured and with a pair's two barriers related by its measured gap, and were 0.45 eV off for electrons and 0.53 for holes (root mean square), with the largest misses on wide gaps. Their differences between two substrates under one metal beat predicting none, though for electrons only narrowly without the gaps of over 5 eV, but those between two metals on one substrate didn't: they were 0.44 eV off against 0.38, though 70% of those measured at 0.2 eV or more had the right sign. The works were compared with those of 62 pairs, mostly from liquid drops on ceramics or glass and then raised by 28% (the median by which the solid metals' calculated surface energies exceed their liquids' measured surface tensions), and were 0.76 J/m² too high on average, most of all on nitrides, SiC and diamond, and their differences were worse than predicting none (1.04 against 0.54 J/m²). The dipole is unchecked. Where two metals' barriers were calculated to differ by 0.65 eV or more, the measured difference was typically a third of that, so a ranking of metals is the calculation's, and may not hold in real contacts. The 25 electron barriers that were calculated at 0.6 eV or less, with 1.5 eV or more for holes, were 0.5 eV too low on average. About a fifth of the library was added after this comparison: most of its magnets, ordered alloys and semimetals, every crystal of over 24 atoms, and those with Pr, Nd or a noble gas. Eleven electron barriers with those metals, seven of them Cr's, were then 0.77 eV off, or 0.43 without Cr on BN, which was 2.2 eV too low. Three more were stopped unfinished.", "properties": {"electron barrier": {"bar": "missed, with an error in a change of substrate of 0.63 eV, against a bar of 0.40 and 1.31 for predicting no change", "least_change_taken_as_resolved": "0.65 eV"}, "hole barrier": {"bar": "missed, with an error in a change of substrate of 0.80 eV, against a bar of 0.40 and 1.71 for predicting no change", "least_change_taken_as_resolved": "0.8 eV"}}, "failed": {"a barrier's change between two metals on one substrate": "an error of 0.44 eV, against a bar of 0.40 and 0.38 for predicting no change", "work of separation": "an error in a change of 1.04 J/m², against a bar of 0.45 and 0.54 for predicting no change"}}, "known_limit": "Against measurements of liquid metals on crystals with a gap, this method's works of separation did worse than predicting no change. They are those of ideal, clean faces, and can be many times the measured ones, above all on diamond, SiC and nitrides. Our DFT code often warns that a k-mesh, which is shifted off Γ, lacks the crystal's symmetry. For 107 bulk crystals with that warning, the HSE06 gaps were within 0.1 eV of VASP's. Its effect on the slabs is untested.", "warnings": ["Nothing tests how far the two crystals would react in time, or whether this interface could be grown. Other faces, endings or oxygen contents can give very different values."], "substrate": {"formula": "MgAl2Se4", "space_group": "R-3m", "lattice_lengths_A": [3.874, 3.874, 38.571], "face": "(0001)", "cells_in_the_ending": 1, "outer_planes_before_relaxing": "Se, Al at 1.1 Å", "on_the_relaxed_bare_face": "each element's outermost atom lies at a depth of 0.0 Å for Se, 1.1 Å for Al and 4.8 Å for Mg", "hse06_gap_eV": 1.96, "r2scan_rvv10_gap_without_spin_orbit_coupling_eV": 1.75, "spin_orbit_coupling_included": true, "bare_ionisation_energy_eV": 5.38, "bare_electron_affinity_eV": 3.42}, "film": {"formula": "ScAl3", "space_group": "Pm-3m", "lattice_lengths_A": [4.079, 4.079, 4.079], "face": "(111)", "cells_in_the_ending": 1, "outer_planes_before_relaxing": "ScAl₃, ScAl₃ at 2.4 Å", "on_the_relaxed_bare_face": "each element's outermost atom lies at a depth of 0.0 Å for Al and 0.2 Å for Sc", "note": "The lattice lengths are the unstrained crystal's, and the bare levels the strained film's.", "bare_work_function_eV": 4.36}, "fit": "4 cells of ScAl₃(111) on 9 of MgAl₂Se₄(0001), with [1-10] along [1-210], in 117.0 Å² and 206 atoms; the film is strained by +0.7% and +0.7% in the plane and −0.1% along its normal", "values": {"electron_barrier_eV": 0.54, "hole_barrier_eV": 1.42, "work_of_separation_J_per_m2": 0.28, "shortest_distance_across_A": 3.36, "interface_dipole_eV": 0.4}, "standard_errors": {}, "definitions": {"electron_barrier_eV": "The substrate's conduction edge less the Fermi level.", "hole_barrier_eV": "The Fermi level less the substrate's valence edge.", "work_of_separation_J_per_m2": "The energy to part the interface into two relaxed slabs, with the film still strained.", "shortest_distance_across_A": "The shortest distance between an atom of the substrate and one of the film.", "interface_dipole_eV": "How far joining raises the film's levels against the substrate's, from where a common vacuum level puts them."}, "search": ["the learned potential PET-MAD, with D3's dispersion, relaxed 32 placings, and has a work of separation of 0.34 J/m² for this one", "MgAl₂Se₄ ends, before relaxing and in one cell of its face, in Se, Al at 1.1 Å", "ScAl₃ ends, before relaxing and in one cell of its face, in ScAl₃, ScAl₃ at 2.4 Å"], "other_endings": [], "bonding": "shortest distance across 3.36 Å (Al–Se, the film's atom first); contacts within 1.17 times their covalent radii and 0.7 Å of both atoms' shortest: none", "structure": {"cell_A": [[11.622, 0.0, 0.0], [-5.811, 10.065, 0.0], [0.0, 0.0, 50.4]], "symbols": "Se Al Se Mg Se Al Se Se Al Se Mg Se Al Se Se Al Se Mg Se Al Se Se Al Se Mg Se Al Se Se Al Se Mg Se Al Se Se Al Se Mg Se Al Se Se Al Se Mg Se Al Se Se Al Se Mg Se Al Se Se Al Se Mg Se Al Se Se Al Se Mg Se Al Se Se Al Se Mg Se Al Se Se Al Se Mg Se Al Se Se Al Se Mg Se Al Se Se Al Se Mg Se Al Se Se Al Se Mg Se Al Se Se Al Se Mg Se Al Se Se Al Se Mg Se Al Se Se Al Se Mg Se Al Se Sc Al Al Al Sc Al Al Al Sc Al Al Al Sc Al Al Al Sc Al Al Al Sc Al Al Al Sc Al Al Al Sc Al Al Al Sc Al Al Al Sc Al Al Al Sc Al Al Al Sc Al Al Al Sc Al Al Al Sc Al Al Al Sc Al Al Al Sc Al Al Al Sc Al Al Al Sc Al Al Al Sc Al Al Al Sc Al Al Al", "substrate_atoms": 126, "positions_from_the_learned_potential_A": [[1.94, 1.1, 7.65], [0.0, 2.22, 8.71], [0.0, 2.24, 11.0], [1.94, 1.12, 12.43], [1.94, 3.36, 13.86], [-0.0, 0.0, 16.15], [1.94, 1.12, 17.2], [1.94, 3.36, 20.52], [1.94, 1.12, 21.57], [1.94, 1.12, 23.85], [0.0, 0.0, 25.29], [-0.01, 2.24, 26.73], [0.02, 2.23, 29.01], [-5.78, 10.05, 30.03], [0.0, 4.46, 7.65], [-1.93, 5.58, 8.71], [-1.94, 5.59, 11.0], [0.0, 4.47, 12.43], [-0.0, 6.71, 13.86], [-1.94, 3.36, 16.15], [0.0, 4.47, 17.2], [-0.0, 6.71, 20.52], [0.0, 4.47, 21.57], [0.0, 4.47, 23.85], [9.69, 3.36, 25.29], [-1.94, 5.58, 26.74], [-1.93, 5.61, 29.02], [-1.87, 3.39, 30.17], [-1.93, 7.81, 7.65], [-3.87, 8.93, 8.71], [-3.87, 8.95, 11.0], [-1.94, 7.83, 12.43], [-1.94, 10.07, 13.86], [-3.87, 6.71, 16.15], [-1.94, 7.83, 17.2], [-1.94, 10.07, 20.52], [-1.94, 7.83, 21.57], [-1.94, 7.83, 23.85], [7.75, 6.71, 25.29], [-3.87, 8.95, 26.67], [-3.87, 8.95, 28.94], [-3.88, 6.74, 30.04], [5.81, 1.1, 7.65], [3.88, 2.22, 8.71], [3.88, 2.24, 11.0], [5.81, 1.12, 12.43], [5.81, 3.36, 13.86], [3.87, 0.0, 16.15], [5.81, 1.12, 17.2], [5.81, 3.36, 20.52], [5.81, 1.12, 21.57], [5.81, 1.12, 23.85], [3.87, -0.0, 25.29], [3.88, 2.24, 26.74], [3.86, 2.23, 29.01], [-1.96, 10.05, 30.04], [3.88, 4.46, 7.65], [1.94, 5.58, 8.71], [1.94, 5.59, 11.0], [3.87, 4.47, 12.43], [3.87, 6.71, 13.86], [1.94, 3.36, 16.15], [3.87, 4.47, 17.2], [3.87, 6.71, 20.52], [3.87, 4.47, 21.57], [3.87, 4.47, 23.85], [1.94, 3.36, 25.29], [1.94, 5.59, 26.72], [1.94, 5.59, 28.99], [1.94, 3.36, 30.07], [1.94, 7.81, 7.65], [0.0, 8.93, 8.71], [0.0, 8.95, 11.0], [1.94, 7.83, 12.43], [1.94, 10.07, 13.86], [0.0, 6.71, 16.15], [1.94, 7.83, 17.2], [1.94, 10.07, 20.52], [1.94, 7.83, 21.57], [1.94, 7.83, 23.85], [0.0, 6.71, 25.29], [0.01, 8.95, 26.74], [-0.0, 8.94, 29.02], [0.01, 6.7, 30.07], [9.69, 1.1, 7.65], [7.75, 2.22, 8.71], [7.75, 2.24, 11.0], [9.69, 1.12, 12.43], [9.69, 3.36, 13.86], [7.75, 0.0, 16.15], [9.69, 1.12, 17.2], [9.69, 3.36, 20.52], [9.69, 1.12, 21.57], [9.69, 1.12, 23.85], [7.75, -0.0, 25.29], [7.75, 2.23, 26.86], [7.75, 2.23, 29.16], [1.95, 9.99, 30.17], [7.75, 4.46, 7.65], [5.81, 5.58, 8.71], [5.81, 5.59, 11.0], [7.75, 4.47, 12.43], [7.75, 6.71, 13.86], [5.81, 3.36, 16.15], [7.75, 4.47, 17.2], [7.75, 6.71, 20.52], [7.75, 4.47, 21.57], [7.75, 4.47, 23.85], [5.81, 3.36, 25.29], [5.81, 5.58, 26.73], [5.81, 5.6, 29.01], [5.75, 3.39, 30.17], [5.81, 7.81, 7.65], [3.88, 8.93, 8.71], [3.88, 8.95, 11.0], [5.81, 7.83, 12.43], [5.81, 10.07, 13.86], [3.87, 6.71, 16.15], [5.81, 7.83, 17.2], [5.81, 10.07, 20.52], [5.81, 7.83, 21.57], [5.81, 7.83, 23.85], [3.87, 6.71, 25.29], [3.87, 8.95, 26.73], [3.89, 8.94, 29.01], [3.87, 6.71, 30.07], [4.93, 7.23, 42.67], [0.6, 4.73, 42.75], [3.46, 4.73, 42.75], [2.03, 7.2, 42.75], [2.03, 8.91, 40.3], [3.47, 6.38, 40.36], [0.59, 6.38, 40.36], [4.93, 8.92, 40.36], [2.03, 5.55, 37.98], [6.38, 8.07, 37.99], [3.48, 8.07, 37.98], [4.94, 5.55, 37.99], [4.92, 7.22, 35.68], [0.58, 4.72, 35.6], [3.48, 4.72, 35.6], [2.03, 7.23, 35.6], [2.02, 8.95, 33.22], [3.45, 6.38, 33.2], [0.6, 6.38, 33.21], [4.93, 8.93, 33.28], [-0.88, 7.23, 42.67], [6.41, 4.73, 42.75], [-2.35, 4.73, 42.75], [-3.78, 7.2, 42.75], [-3.79, 8.91, 40.3], [-2.34, 6.38, 40.36], [6.4, 6.38, 40.36], [-0.88, 8.92, 40.36], [7.84, 5.55, 37.98], [0.57, 8.07, 37.99], [-2.33, 8.07, 37.98], [-0.87, 5.55, 37.99], [-0.86, 7.22, 35.68], [6.38, 4.72, 35.61], [-2.33, 4.72, 35.62], [-3.78, 7.23, 35.6], [-3.78, 8.91, 33.21], [-2.35, 6.38, 33.29], [6.4, 6.38, 33.27], [-0.88, 8.93, 33.29], [7.84, 2.2, 42.67], [-2.31, 9.76, 42.75], [0.55, 9.76, 42.75], [4.93, 2.17, 42.75], [4.93, 3.87, 40.3], [6.37, 1.35, 40.36], [3.49, 1.35, 40.36], [7.84, 3.89, 40.36], [4.94, 0.52, 37.98], [9.29, 3.03, 37.99], [6.39, 3.03, 37.98], [7.84, 0.52, 37.99], [7.84, 2.2, 35.66], [-2.33, 9.75, 35.6], [0.57, 9.74, 35.62], [4.93, 2.2, 35.62], [4.96, 3.86, 33.22], [6.31, 1.32, 33.3], [3.5, 1.35, 33.28], [7.84, 3.96, 33.31], [2.02, 2.2, 42.67], [3.5, 9.76, 42.75], [-5.26, 9.76, 42.75], [-0.88, 2.17, 42.75], [-0.88, 3.87, 40.3], [0.56, 1.35, 40.36], [9.3, 1.35, 40.36], [2.03, 3.89, 40.36], [10.75, 0.52, 37.98], [3.48, 3.03, 37.99], [0.58, 3.03, 37.98], [2.03, 0.52, 37.99], [2.03, 2.22, 35.68], [3.48, 9.74, 35.61], [-5.24, 9.75, 35.6], [-0.87, 2.2, 35.62], [-0.91, 3.86, 33.22], [0.56, 1.35, 33.28], [9.37, 1.32, 33.3], [2.03, 3.91, 33.21]], "relaxed_positions_A": [[1.94, 1.1, 7.65], [0.0, 2.22, 8.71], [0.0, 2.24, 11.0], [1.94, 1.12, 12.43], [1.94, 3.36, 13.86], [0.0, 0.0, 16.15], [1.94, 1.12, 17.2], [1.94, 3.36, 20.52], [1.94, 1.12, 21.57], [1.94, 1.12, 23.85], [0.0, 0.0, 25.29], [-0.0, 2.24, 26.7], [0.0, 2.23, 28.98], [-5.81, 10.06, 30.0], [0.0, 4.46, 7.65], [-1.93, 5.58, 8.71], [-1.94, 5.59, 11.0], [0.0, 4.47, 12.43], [0.0, 6.71, 13.86], [-1.94, 3.36, 16.15], [0.0, 4.47, 17.2], [0.0, 6.71, 20.52], [0.0, 4.47, 21.57], [0.0, 4.47, 23.85], [9.69, 3.36, 25.29], [-1.93, 5.59, 26.7], [-1.93, 5.6, 28.99], [-1.89, 3.38, 30.1], [-1.93, 7.81, 7.65], [-3.87, 8.93, 8.71], [-3.87, 8.95, 11.0], [-1.94, 7.83, 12.43], [-1.94, 10.07, 13.86], [-3.87, 6.71, 16.15], [-1.94, 7.83, 17.2], [-1.94, 10.07, 20.52], [-1.94, 7.83, 21.57], [-1.94, 7.83, 23.85], [7.75, 6.71, 25.29], [-3.87, 8.95, 26.68], [-3.88, 8.95, 28.95], [-3.87, 6.72, 30.01], [5.81, 1.1, 7.65], [3.88, 2.22, 8.71], [3.88, 2.24, 11.0], [5.81, 1.12, 12.43], [5.81, 3.36, 13.86], [3.87, 0.0, 16.15], [5.81, 1.12, 17.2], [5.81, 3.36, 20.52], [5.81, 1.12, 21.57], [5.81, 1.12, 23.85], [3.87, 0.0, 25.29], [3.88, 2.24, 26.71], [3.87, 2.24, 28.99], [-1.95, 10.06, 30.01], [3.88, 4.46, 7.65], [1.94, 5.58, 8.71], [1.94, 5.59, 11.0], [3.87, 4.47, 12.43], [3.87, 6.71, 13.86], [1.94, 3.36, 16.15], [3.87, 4.47, 17.2], [3.87, 6.71, 20.52], [3.87, 4.47, 21.57], [3.87, 4.47, 23.85], [1.94, 3.36, 25.29], [1.94, 5.59, 26.71], [1.94, 5.59, 29.0], [1.93, 3.34, 30.04], [1.94, 7.81, 7.65], [0.0, 8.93, 8.71], [0.0, 8.95, 11.0], [1.94, 7.83, 12.43], [1.94, 10.07, 13.86], [0.0, 6.71, 16.15], [1.94, 7.83, 17.2], [1.94, 10.07, 20.52], [1.94, 7.83, 21.57], [1.94, 7.83, 23.85], [0.0, 6.71, 25.29], [0.01, 8.95, 26.7], [-0.0, 8.94, 28.99], [-0.01, 6.71, 30.04], [9.69, 1.1, 7.65], [7.75, 2.22, 8.71], [7.75, 2.24, 11.0], [9.69, 1.12, 12.43], [9.69, 3.36, 13.86], [7.75, 0.0, 16.15], [9.69, 1.12, 17.2], [9.69, 3.36, 20.52], [9.69, 1.12, 21.57], [9.69, 1.12, 23.85], [7.75, 0.0, 25.29], [7.75, 2.24, 26.81], [7.75, 2.24, 29.1], [1.94, 10.01, 30.1], [7.75, 4.46, 7.65], [5.81, 5.58, 8.71], [5.81, 5.59, 11.0], [7.75, 4.47, 12.43], [7.75, 6.71, 13.86], [5.81, 3.36, 16.15], [7.75, 4.47, 17.2], [7.75, 6.71, 20.52], [7.75, 4.47, 21.57], [7.75, 4.47, 23.85], [5.81, 3.36, 25.29], [5.81, 5.58, 26.7], [5.81, 5.59, 28.99], [5.77, 3.38, 30.11], [5.81, 7.81, 7.65], [3.88, 8.93, 8.71], [3.88, 8.95, 11.0], [5.81, 7.83, 12.43], [5.81, 10.07, 13.86], [3.87, 6.71, 16.15], [5.81, 7.83, 17.2], [5.81, 10.07, 20.52], [5.81, 7.83, 21.57], [5.81, 7.83, 23.85], [3.87, 6.71, 25.29], [3.87, 8.95, 26.7], [3.88, 8.94, 28.98], [3.88, 6.72, 30.03], [4.92, 7.24, 42.84], [0.59, 4.73, 42.92], [3.45, 4.73, 42.92], [2.02, 7.21, 42.92], [2.02, 8.91, 40.47], [3.46, 6.39, 40.53], [0.58, 6.39, 40.53], [4.93, 8.93, 40.53], [2.02, 5.56, 38.16], [6.38, 8.07, 38.16], [3.48, 8.07, 38.16], [4.93, 5.56, 38.16], [4.92, 7.23, 35.82], [0.6, 4.73, 35.77], [3.46, 4.73, 35.77], [2.03, 7.21, 35.77], [2.02, 8.93, 33.45], [3.44, 6.36, 33.35], [0.61, 6.37, 33.34], [4.94, 8.94, 33.36], [-0.89, 7.24, 42.84], [6.4, 4.73, 42.92], [-2.36, 4.73, 42.92], [-3.79, 7.21, 42.92], [-3.79, 8.91, 40.47], [-2.35, 6.39, 40.53], [6.39, 6.39, 40.53], [-0.88, 8.93, 40.53], [7.84, 5.56, 38.16], [0.57, 8.07, 38.16], [-2.34, 8.07, 38.16], [-0.88, 5.56, 38.16], [-0.87, 7.23, 35.82], [6.4, 4.73, 35.77], [-2.35, 4.73, 35.78], [-3.78, 7.21, 35.78], [-3.79, 8.91, 33.49], [-2.36, 6.37, 33.37], [6.41, 6.38, 33.35], [-0.88, 8.94, 33.37], [7.83, 2.21, 42.84], [-2.32, 9.77, 42.92], [0.55, 9.77, 42.92], [4.93, 2.17, 42.92], [4.93, 3.88, 40.47], [6.37, 1.36, 40.53], [3.49, 1.36, 40.53], [7.83, 3.89, 40.53], [4.93, 0.52, 38.16], [9.29, 3.04, 38.16], [6.38, 3.04, 38.16], [7.84, 0.53, 38.16], [7.84, 2.2, 35.8], [-2.31, 9.76, 35.78], [0.55, 9.76, 35.78], [4.93, 2.18, 35.78], [4.95, 3.87, 33.44], [6.33, 1.32, 33.4], [3.5, 1.34, 33.36], [7.85, 3.95, 33.4], [2.02, 2.21, 42.84], [3.5, 9.77, 42.92], [-5.26, 9.77, 42.92], [-0.88, 2.17, 42.92], [-0.88, 3.88, 40.47], [0.56, 1.36, 40.53], [9.3, 1.36, 40.53], [2.02, 3.89, 40.53], [10.74, 0.52, 38.16], [3.47, 3.04, 38.16], [0.57, 3.04, 38.16], [2.03, 0.53, 38.16], [2.03, 2.21, 35.82], [3.5, 9.75, 35.78], [-5.26, 9.76, 35.78], [-0.87, 2.18, 35.78], [-0.9, 3.87, 33.46], [0.55, 1.33, 33.36], [9.34, 1.33, 33.38], [2.04, 3.93, 33.35]], "largest_force_eV_per_A": 0.032}, "run_times": ["structure search with the learned potential PET-MAD and D3 (206 atoms): 330 s on 16 vCPUs (AMD EPYC).", "r²SCAN+rVV10 potentials and edges of a bulk crystal in our DFT code (7 atoms): 10 s on 16 vCPUs (AMD EPYC).", "HSE06 band edges of a bulk crystal in our DFT code (7 atoms): 10 s on 16 vCPUs (AMD EPYC).", "r²SCAN+rVV10 relaxation of a slab in our DFT code, 3 runs (80 to 206 atoms): 118 to 654 s each on 16 vCPUs (AMD EPYC, Intel Xeon).", "r²SCAN+rVV10 single point of a slab in our DFT code (206 atoms): 693 s on 60 vCPUs (AMD EPYC).", "r²SCAN+rVV10 single point of a slab in our DFT code, 2 runs (80 to 126 atoms): 47 to 424 s each on 16 vCPUs (Intel Xeon)."]}